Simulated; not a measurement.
{"formula": "Fr2PaAt6", "space_group": "Fm-3m", "property": "Bader charges", "method": {"name": "r²SCAN+rVV10, with Bader's analysis of the density", "program": "our DFT code", "known_error": "In our tests on over 100 crystals, our DFT code's and VASP's mean charges of an element differed by 0.01 e in the median, and by about 0.3 e at most, in perchlorates, where our DFT code's match a calculation with all the electrons."}, "notes": ["A Bader charge is not an oxidation state: in a salt it's usually smaller, and in an alloy it also counts how the atoms share the space.", "Our own script averages the atoms' charges, and gives any maximum of the density on a bond between two like atoms of a non-metal or metalloid to those atoms.", "The values leave out spin–orbit coupling.", "The remaining notes are on the crystal's structure and ground state.", "Nearly all the compounds of At and Fr from which the hull is built are copies of like elements' compounds, so a missing competing phase is likelier than usual.", "Few compounds of Pa have been made, so a missing competing phase is likelier than usual.", "Spin–orbit coupling, left out unless a result names it, is strong in At. In our r²SCAN tests it raised four astatides' formation energies by 0.2 eV per At atom, lowered KAtF₄'s by as much, and narrowed the astatides' gaps by up to 0.9 eV.", "A partly filled 5f shell has several states in r²SCAN, and a calculation can end in one that is up to 0.1 eV per atom above the lowest, with another gap and another ranking of the magnetic orders.", "With moments on an open 5f shell, the gap in r²SCAN+rVV10 was typically one to two thirds of HSE06's in our tests, both without spin–orbit coupling, which may narrow them.", "With spin–orbit coupling a gap in r²SCAN+rVV10 is usually too narrow, so it needn't be nearer the real one than the gap without.", "r²SCAN+rVV10 can choose the wrong magnetic order, or give one to a crystal that really has none."], "caution": "The crystal's structure or ground state is in some doubt; see the notes after the results.", "structure": {"cell": {"a": 12.198}, "sites": [["Fr", "8c", 0.25, 0.25, 0.25], ["Pa", "4a", 0, 0, 0], ["At", "24e", 0.2556, 0, 0]], "relaxed_in": "r²SCAN+rVV10", "starting_structure": "a guess, made by putting other elements into another crystal's structure, with its cell estimated from like compounds, by learned potentials and a fit to DFT's volumes"}, "values": {"mean_charges_e": {"Fr": 0.83, "Pa": 1.96, "At": -0.6}, "mean_basin_volumes_Å3": {"Fr": 47.4, "Pa": 23.3, "At": 55.9}}, "ground_state": {"method": "r²SCAN+rVV10", "program": "our DFT code", "energy_above_hull_meV_per_atom": 0, "magnetic_order": "antiferromagnetic"}, "notes_on_the_results": {"notes": ["The remaining notes are on the crystal's structure and ground state.", "The ground state's moments on protactinium are the spins alone, without the orbital moments that spin–orbit coupling brings. The real moments on protactinium, and their order, may be quite different, or they may vanish.", "The spins lie 8.6 Å or more apart and hardly couple, so they would be paramagnetic at all but the lowest temperatures.", "The ground state's band edges weren't searched for again with spin–orbit coupling, so its gap with that may be too wide."]}, "run_times": {"this_property": ["Our DFT code, r²SCAN+rVV10 single point with Bader charges (18 atoms, 54 k-points, spin-polarised): 55 s on 16 vCPUs (Intel Xeon)."]}}